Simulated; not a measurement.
{"material": "Cmcm HfGe₂(010) on I-42m Cu₂CdGeTe₄(001)", "family": "metals on semiconductors and insulators", "design": {"substrate": "Cu2CdGeTe4", "film": "HfGe2", "fit": 1}, "method": "One abrupt interface between two stoichiometric slabs in vacuum, at 0 K, with the film strained to the substrate. Indices are on the axes of each space group's standard setting. Each crystal was relaxed beforehand in r²SCAN+rVV10 in VASP. The learned potential PET-MAD ranked its faces and endings, and with D3 chose the arrangement, and but for magnetic metals and some other magnets set the film's thinning and inner displacements and each slab's far face, which DFT holds as they are. r²SCAN+rVV10 in our DFT code (PAW, 480 eV, dipole correction) relaxed up to 6 Å on each side of the interface, and the same atoms of each slab alone, for up to three pairs of endings. The values are those of the pair with the highest work of separation less the cost of its two cuts, which is the potential's less what the bare slabs gain in DFT. Band edges are those of the unstrained bulk crystals in HSE06, plus any spin–orbit shift from r²SCAN in VASP, lined up by the atoms' potentials in each slab's middle, and followed to the interface along any field there.", "check_against_measurements": {"summary": "The barriers were compared with published measurements on 249 pairs, whatever face was measured and with a pair's two barriers related by its measured gap, and were 0.45 eV off for electrons and 0.53 for holes (root mean square), with the largest misses on wide gaps. Their differences between two substrates under one metal beat predicting none, though for electrons only narrowly without the gaps of over 5 eV, but those between two metals on one substrate didn't: they were 0.44 eV off against 0.38, though 70% of those measured at 0.2 eV or more had the right sign. The works were compared with those of 62 pairs, mostly from liquid drops on ceramics or glass and then raised by 28% (the median by which the solid metals' calculated surface energies exceed their liquids' measured surface tensions), and were 0.76 J/m² too high on average, most of all on nitrides, SiC and diamond, and their differences were worse than predicting none (1.04 against 0.54 J/m²). The dipole is unchecked. Where two metals' barriers were calculated to differ by 0.65 eV or more, the measured difference was typically a third of that, so a ranking of metals is the calculation's, and may not hold in real contacts. The 25 electron barriers that were calculated at 0.6 eV or less, with 1.5 eV or more for holes, were 0.5 eV too low on average. About a fifth of the library was added after this comparison: most of its magnets, ordered alloys and semimetals, every crystal of over 24 atoms, and those with Pr, Nd or a noble gas. Eleven electron barriers with those metals, seven of them Cr's, were then 0.77 eV off, or 0.43 without Cr on BN, which was 2.2 eV too low. Three more were stopped unfinished.", "properties": {"electron barrier": {"bar": "missed, with an error in a change of substrate of 0.63 eV, against a bar of 0.40 and 1.31 for predicting no change", "least_change_taken_as_resolved": "0.65 eV"}, "hole barrier": {"bar": "missed, with an error in a change of substrate of 0.80 eV, against a bar of 0.40 and 1.71 for predicting no change", "least_change_taken_as_resolved": "0.8 eV"}}, "failed": {"a barrier's change between two metals on one substrate": "an error of 0.44 eV, against a bar of 0.40 and 0.38 for predicting no change", "work of separation": "an error in a change of 1.04 J/m², against a bar of 0.45 and 0.54 for predicting no change"}}, "warnings": ["Spin–orbit coupling may close or invert Cu₂CdGeTe₄'s gap, which these edges don't allow for, so they may be out by a few tenths of an eV.", "Nothing tests how far the two crystals would react in time, or whether this interface could be grown. Other faces, endings or oxygen contents can give very different values."], "caution": "Some of these results are doubtful; see the notes after them.", "substrate": {"formula": "Cu2CdGeTe4", "space_group": "I-42m", "lattice_lengths_A": [6.153, 6.153, 11.938], "face": "(001)", "cells_in_the_ending": 1, "outer_planes_before_relaxing": "Cu, Te₂ at 1.3 Å, CdGe at 3.0 Å (the cut goes through a plane of Cu₂, and leaves it partly filled, with Cu)", "on_the_relaxed_bare_face": "each element's outermost atom lies at a depth of 0.0 Å for Cu, 0.0 Å for Te, 1.7 Å for Cd and 1.8 Å for Ge", "hse06_gap_eV": 0.53, "r2scan_rvv10_gap_without_spin_orbit_coupling_eV": 0.16, "spin_orbit_coupling_included": true, "bare_ionisation_energy_eV": 4.85, "bare_electron_affinity_eV": 4.33}, "film": {"formula": "HfGe2", "space_group": "Cmcm", "lattice_lengths_A": [3.78, 14.938, 3.733], "face": "(010)", "cells_in_the_ending": 1, "outer_planes_before_relaxing": "Hf, Ge at 0.7 Å, Ge at 2.5 Å", "on_the_relaxed_bare_face": "each element's outermost atom lies at a depth of 0.0 Å for Ge and 0.2 Å for Hf", "note": "The lattice lengths are the unstrained crystal's, and the bare levels the strained film's.", "bare_work_function_eV": 3.78}, "fit": "5 cells of HfGe₂(010) on 2 of Cu₂CdGeTe₄(001), with [201] along [110], in 75.7 Å² and 124 atoms; the film is strained by +4.2% and +2.9% in the plane and −2.7% along its normal", "values": {"electron_barrier_eV": 0.35, "hole_barrier_eV": 0.18, "work_of_separation_J_per_m2": 1.51, "shortest_distance_across_A": 2.31, "interface_dipole_eV": -0.89}, "standard_errors": {"electron_barrier_eV": 0.2, "hole_barrier_eV": 0.2, "interface_dipole_eV": 0.2}, "definitions": {"electron_barrier_eV": "The substrate's conduction edge less the Fermi level.", "hole_barrier_eV": "The Fermi level less the substrate's valence edge.", "work_of_separation_J_per_m2": "The energy to part the interface into two relaxed slabs, with the film still strained.", "shortest_distance_across_A": "The shortest distance between an atom of the substrate and one of the film.", "interface_dipole_eV": "How far joining raises the film's levels against the substrate's, from where a common vacuum level puts them.", "standard_errors": "Rough allowances for tied endings, a field in a slab, charge in r²SCAN's bands or a semimetal's gap on the k-mesh. They aren't statistical, and leave out the method's own error."}, "search": ["the learned potential PET-MAD, with D3's dispersion, relaxed 48 placings of 2 pairs of endings, and has a work of separation of 1.35 J/m² for this one", "Cu₂CdGeTe₄ ends, before relaxing and in one cell of its face, in Cu, Te₂ at 1.3 Å, CdGe at 3.0 Å (the cut goes through a plane of Cu₂, and leaves it partly filled, with Cu)", "HfGe₂ ends, before relaxing and in one cell of its face, in Hf, Ge at 0.7 Å, Ge at 2.5 Å"], "other_endings": ["in the same DFT with HfGe₂ ending in Ge₂, Hf at 2.2 Å, Ge at 2.9 Å, which ranks 0.73 J/m² behind: electron barrier 0.24 eV, hole barrier 0.28 eV, dipole +0.50 eV and work of separation 0.79 J/m², with a bare work function of 5.07 eV for HfGe₂ and Ge–Cu nearest across (its joined cell's furthest atom, of Cu, moved 0.71 Å; less sure, for a rearranged bare slab)"], "bonding": "shortest distance across 2.31 Å (Ge–Cu, the film's atom first); contacts within 1.17 times their covalent radii and 0.7 Å of both atoms' shortest: Ge–Cu 2.6 per nm² at 2.31–2.56 Å, Hf–Te 6.6 per nm² at 2.77–3.15 Å, Hf–Cu 1.3 per nm² at 3.10 Å", "structure": {"cell_A": [[6.153, 6.153, 0.0], [-6.153, 6.153, 0.0], [0.0, 0.0, 50.4]], "symbols": "Cu Te Te Cd Ge Te Te Cu Cu Te Te Cd Ge Te Te Cu Cu Te Te Cd Ge Te Te Cu Cu Te Te Cd Ge Te Te Cu Cu Te Te Cd Ge Te Te Cu Cu Te Te Cd Ge Te Te Cu Cu Te Te Cd Ge Te Te Cu Cu Te Te Cd Ge Te Te Cu Ge Ge Hf Ge Ge Hf Ge Ge Hf Ge Ge Hf Ge Ge Hf Ge Ge Hf Ge Ge Hf Ge Ge Hf Ge Ge Hf Ge Ge Hf Ge Ge Hf Ge Ge Hf Ge Ge Hf Ge Ge Hf Ge Ge Hf Ge Ge Hf Ge Ge Hf Ge Ge Hf Ge Ge Hf Ge Ge Hf", "substrate_atoms": 64, "positions_from_the_learned_potential_A": [[-3.07, 6.18, 7.19], [1.26, 4.59, 7.23], [-1.23, 7.74, 7.23], [-3.08, 9.22, 8.8], [6.15, 6.15, 8.92], [4.67, 4.69, 10.53], [-4.68, 7.61, 10.53], [0.0, 3.08, 11.86], [-3.08, 6.15, 11.86], [-1.63, 7.78, 13.2], [1.63, 4.53, 13.2], [0.0, 0.0, 14.85], [3.08, 3.08, 14.85], [1.63, 1.63, 16.49], [4.53, 4.53, 16.49], [-3.08, 6.15, 17.83], [0.0, 3.08, 17.83], [1.45, 4.7, 19.17], [-1.45, 7.6, 19.17], [3.08, 3.08, 20.82], [0.0, 0.0, 20.82], [4.7, 4.7, 22.46], [1.45, 1.45, 22.46], [0.0, 3.08, 23.8], [-3.08, 6.15, 23.8], [-1.5, 7.64, 25.23], [1.79, 4.38, 25.07], [0.08, 0.44, 26.77], [-3.13, 8.97, 26.87], [-3.07, 5.96, 28.81], [4.55, 4.58, 28.27], [0.1, 9.24, 29.35], [3.08, 6.18, 7.19], [1.26, 10.75, 7.23], [-1.23, 1.58, 7.23], [3.07, 9.22, 8.8], [-0.0, 6.15, 8.92], [-1.48, 4.69, 10.53], [1.47, 7.61, 10.53], [0.0, 9.23, 11.86], [3.08, 6.15, 11.86], [-1.63, 1.63, 13.2], [-4.53, 4.53, 13.2], [0.0, 6.15, 14.85], [-3.08, 3.08, 14.85], [1.63, 7.78, 16.49], [-1.63, 4.53, 16.49], [3.08, 6.15, 17.83], [0.0, 9.23, 17.83], [-4.7, 4.7, 19.17], [-1.45, 1.45, 19.17], [-3.08, 3.08, 20.82], [0.0, 6.15, 20.82], [-1.45, 4.7, 22.46], [1.45, 7.6, 22.46], [0.0, 9.23, 23.8], [3.08, 6.15, 23.8], [4.39, 7.9, 25.07], [1.48, 10.82, 25.18], [0.15, 5.89, 26.77], [-2.96, 3.42, 26.84], [1.83, 7.74, 28.3], [-0.3, 3.35, 28.34], [1.75, 1.99, 28.75], [-1.78, 2.36, 43.16], [3.14, 6.05, 43.21], [4.98, 6.66, 40.92], [2.52, 7.89, 40.69], [0.67, 1.13, 38.76], [-1.79, 2.36, 38.13], [2.52, 7.9, 35.99], [4.98, 6.67, 36.0], [3.13, 6.05, 33.87], [-1.8, 2.33, 33.19], [4.95, 6.72, 31.24], [0.05, 3.0, 31.08], [0.68, 7.28, 43.16], [-0.55, 4.82, 43.21], [1.29, 5.43, 40.92], [-1.17, 6.66, 40.69], [3.13, 6.05, 38.76], [0.67, 7.28, 38.13], [-1.17, 6.67, 35.99], [1.29, 5.44, 36.0], [-0.56, 4.79, 33.89], [0.67, 7.21, 33.25], [1.29, 5.44, 31.24], [2.43, 7.9, 31.12], [-3.01, 6.05, 43.16], [1.91, 9.75, 43.21], [-2.4, 4.2, 40.92], [-4.87, 5.43, 40.69], [-0.56, 4.82, 38.76], [-3.02, 6.05, 38.13], [-4.87, 5.44, 35.99], [-2.4, 4.21, 36.0], [1.9, 9.74, 33.91], [-3.02, 6.07, 33.17], [-2.43, 4.15, 31.37], [-1.23, 6.65, 31.15], [-0.55, 10.97, 43.16], [-1.78, 8.52, 43.21], [0.06, 9.12, 40.92], [3.75, 4.2, 40.69], [1.9, 9.74, 38.76], [-0.56, 10.97, 38.13], [3.75, 4.21, 35.99], [0.06, 9.13, 36.0], [-1.78, 8.54, 33.91], [-0.56, 11.06, 33.22], [0.05, 9.14, 31.64], [-4.84, 5.53, 31.11], [1.91, 3.59, 43.16], [0.68, 1.13, 43.21], [-3.64, 7.89, 40.92], [0.06, 2.97, 40.69], [-1.79, 8.51, 38.76], [1.9, 3.59, 38.13], [0.06, 2.98, 35.99], [-3.63, 7.9, 36.0], [0.68, 1.16, 33.88], [1.93, 3.6, 33.13], [-3.63, 7.99, 31.17], [3.82, 4.23, 31.06]], "relaxed_positions_A": [[-3.07, 6.18, 7.19], [1.26, 4.59, 7.23], [-1.23, 7.74, 7.23], [-3.08, 9.22, 8.8], [6.15, 6.15, 8.92], [4.67, 4.69, 10.53], [-4.68, 7.61, 10.53], [0.0, 3.08, 11.86], [-3.08, 6.15, 11.86], [-1.63, 7.78, 13.2], [1.63, 4.53, 13.2], [0.0, 0.0, 14.85], [3.08, 3.08, 14.85], [1.63, 1.63, 16.49], [4.53, 4.53, 16.49], [-3.08, 6.15, 17.83], [0.0, 3.08, 17.83], [1.45, 4.7, 19.17], [-1.45, 7.6, 19.17], [3.08, 3.08, 20.82], [0.0, 0.0, 20.82], [4.7, 4.7, 22.46], [1.45, 1.45, 22.46], [0.0, 3.08, 23.8], [-3.08, 6.15, 23.8], [-1.57, 7.71, 25.24], [1.76, 4.42, 25.07], [0.12, 0.31, 26.76], [-3.22, 9.01, 26.92], [-3.16, 5.9, 28.78], [4.53, 4.59, 28.31], [0.05, 9.26, 29.42], [3.08, 6.18, 7.19], [1.26, 10.75, 7.23], [-1.23, 1.58, 7.23], [3.07, 9.22, 8.8], [-0.0, 6.15, 8.92], [-1.48, 4.69, 10.53], [1.47, 7.61, 10.53], [0.0, 9.23, 11.86], [3.08, 6.15, 11.86], [-1.63, 1.63, 13.2], [-4.53, 4.53, 13.2], [0.0, 6.15, 14.85], [-3.08, 3.08, 14.85], [1.63, 7.78, 16.49], [-1.63, 4.53, 16.49], [3.08, 6.15, 17.83], [0.0, 9.23, 17.83], [-4.7, 4.7, 19.17], [-1.45, 1.45, 19.17], [-3.08, 3.08, 20.82], [0.0, 6.15, 20.82], [-1.45, 4.7, 22.46], [1.45, 7.6, 22.46], [0.0, 9.23, 23.8], [3.08, 6.15, 23.8], [4.46, 7.83, 25.09], [1.56, 10.74, 25.16], [0.09, 5.96, 26.72], [-2.92, 3.31, 26.86], [1.75, 7.75, 28.37], [-0.36, 3.47, 28.36], [1.52, 1.84, 28.62], [-1.8, 2.34, 43.23], [3.12, 6.04, 43.28], [4.96, 6.65, 40.99], [2.5, 7.88, 40.75], [0.66, 1.11, 38.83], [-1.8, 2.34, 38.2], [2.5, 7.88, 36.06], [4.96, 6.65, 36.07], [3.11, 6.03, 33.93], [-1.82, 2.32, 33.31], [4.93, 6.75, 31.23], [0.02, 3.0, 31.07], [0.66, 7.26, 43.23], [-0.57, 4.81, 43.28], [1.27, 5.42, 40.99], [-1.19, 6.65, 40.75], [3.12, 6.03, 38.83], [0.66, 7.26, 38.2], [-1.19, 6.65, 36.06], [1.27, 5.42, 36.07], [-0.59, 4.78, 33.94], [0.67, 7.21, 33.35], [1.25, 5.46, 31.21], [2.42, 7.92, 31.14], [-3.03, 6.03, 43.23], [1.89, 9.73, 43.28], [-2.42, 4.19, 40.99], [-4.88, 5.42, 40.75], [-0.57, 4.8, 38.83], [-3.04, 6.03, 38.2], [-4.88, 5.42, 36.06], [-2.42, 4.19, 36.07], [1.89, 9.74, 33.97], [-3.06, 6.08, 33.27], [-2.45, 4.21, 31.52], [-1.29, 6.72, 31.18], [-0.57, 10.95, 43.23], [-1.8, 8.5, 43.28], [0.04, 9.11, 40.99], [3.73, 4.19, 40.75], [1.89, 9.73, 38.83], [-0.57, 10.96, 38.2], [3.73, 4.19, 36.06], [0.04, 9.11, 36.07], [-1.79, 8.5, 33.97], [-0.58, 11.02, 33.35], [0.02, 9.16, 31.73], [-4.87, 5.59, 31.1], [1.89, 3.57, 43.23], [0.66, 1.12, 43.28], [-3.65, 7.88, 40.99], [0.04, 2.96, 40.75], [-1.8, 8.5, 38.83], [1.89, 3.57, 38.2], [0.04, 2.96, 36.06], [-3.65, 7.88, 36.07], [0.65, 1.13, 33.94], [1.91, 3.57, 33.17], [-3.66, 8.05, 30.99], [3.8, 4.27, 31.09]], "largest_force_eV_per_A": 0.052}, "notes_on_the_results": {"known_limit": "Against measurements of liquid metals on crystals with a gap, this method's works of separation did worse than predicting no change. They are those of ideal, clean faces, and can be many times the measured ones, above all on diamond, SiC and nitrides. Our DFT code often warns that a k-mesh, which is shifted off Γ, lacks the crystal's symmetry. For 107 bulk crystals with that warning, the HSE06 gaps were within 0.1 eV of VASP's. Its effect on the slabs is untested. ", "warnings": ["Cu₂CdGeTe₄'s bare levels, and so the dipole, are those of its partly filled plane, and may be far from a real surface's. So may the line-up, where the crystals hardly bond.", "The Fermi level has reached r²SCAN's own valence band, whose carriers hold it back, so the barriers are less sure. The edges are read just behind the relaxed atoms.", "The joined cell has rearranged, moving an atom of Te in Cu₂CdGeTe₄ by 2.3 Å, and another search could end elsewhere.", "Alone, the slab of Cu₂CdGeTe₄ has rearranged, moving an atom of Cu by 1.3 Å. Its bare levels are that slab's, and the work is measured against it."]}, "run_times": ["structure search with the learned potential PET-MAD and D3 (124 atoms): 241 s on 16 vCPUs (AMD EPYC).", "r²SCAN+rVV10 potentials and edges of a bulk crystal in our DFT code (8 atoms): 7 s on 16 vCPUs (AMD EPYC).", "HSE06 band edges of a bulk crystal in our DFT code (8 atoms): 37 s on 16 vCPUs (AMD EPYC).", "r²SCAN+rVV10 relaxation of a slab in our DFT code, 5 runs (60 to 124 atoms): 75 to 513 s each on 16 vCPUs (Intel Xeon).", "r²SCAN+rVV10 single point of a slab in our DFT code, 5 runs (60 to 124 atoms): 71 to 909 s each on 16 vCPUs (AMD EPYC, Intel Xeon)."]}